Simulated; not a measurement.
{"formula": "In2Sb2O5Cl2", "space_group": "P-1", "property": "orbital make-up of the electronic states", "method": {"name": "r²SCAN+rVV10, with Löwdin's projections of the states", "program": "our DFT code", "known_error": "In our tests on 61 crystals, our DFT code and VASP agreed within 0.05 eV on a centre and 1 point on a share nine times in ten, but another choice of orbitals often changes a share by 10 to 60% of itself, and typically moves a centre by 0.1 eV, or by 0.3 for an early metal's d and 0.7 for a metal's p."}, "notes": ["Our DFT code projects the states on free atoms' orbitals, made orthogonal by Löwdin's method, and our own script averages over energy, so counts and shares are approximate.", "A shell's centre is the mean energy of the middle 80% of its filled states, over all its element's atoms, and its marks are the means around their 10% and 90% points. Its count includes its share of the bonds, so a formally empty shell has one too.", "What a shell has below the lowest energy that is counted, as in the 2s bands of N, O and F, is left out, so its count can be short.", "Energies are from the valence-band top, and states are counted down to −12 eV, or −17 for In 5s and Sb 5s. A shell may have gaps between its marks, so its centre is a mean and needn't be a level. Weight in a distant band can pull a mark far out, and the centre too.", "The shares of the highest filled and the lowest empty state are means over any states that are degenerate with them. Those within 0.3 eV can differ, since a flatter band nearby can outweigh that state.", "The rest of the states lies in shells that aren't named, such as most elements' outer s, or in no orbital, as between the atoms.", "These states are calculated without spin–orbit coupling, which would split In 5p and Sb 5p.", "The remaining notes are on the crystal's structure and ground state.", "The gap in r²SCAN+rVV10 is typically 20 to 30% too narrow, by our tests."], "values": {"filled_shells": {"In 5s": {"electrons_per_atom": 0.6, "centre_eV": -5.31, "lower_mark_eV": -8.9, "upper_mark_eV": -3.0}, "In 5p": {"electrons_per_atom": 0.7, "centre_eV": -3.39, "lower_mark_eV": -4.8, "upper_mark_eV": -1.7}, "Sb 5s": {"electrons_per_atom": 1.5, "centre_eV": -5.9, "lower_mark_eV": -8.4, "upper_mark_eV": -0.5}, "Sb 5p": {"electrons_per_atom": 1.6, "centre_eV": -3.07, "lower_mark_eV": -5.0, "upper_mark_eV": -0.5}, "O 2p": {"electrons_per_atom": 5.0, "centre_eV": -2.69, "lower_mark_eV": -5.9, "upper_mark_eV": -0.9}, "Cl 3p": {"electrons_per_atom": 5.4, "centre_eV": -1.98, "lower_mark_eV": -3.9, "upper_mark_eV": -0.8}}, "shares_within_0.3_eV_of_the_valence_band_top_percent": {"O 2p": 41, "Cl 3p": 21, "Sb 5s": 19, "Sb 5p": 16, "In 5p": 1, "the rest": 2}, "shares_within_0.3_eV_of_the_conduction_band_bottom_percent": {"Sb 5p": 36, "In 5s": 25, "O 2p": 12, "Cl 3p": 5, "In 5p": 5, "the rest": 17}, "shares_of_the_highest_filled_state_percent": {"O 2p": 44, "Sb 5s": 23, "Sb 5p": 17, "Cl 3p": 13, "In 5p": 2, "the rest": 2}, "shares_of_the_lowest_empty_state_percent": {"In 5s": 40, "Sb 5p": 23, "Cl 3p": 10, "O 2p": 9, "In 5p": 1, "the rest": 18}}, "structure": {"cell": {"a": 6.745, "b": 7.612, "c": 9.24, "alpha": 107.2, "beta": 106.9, "gamma": 101.85}, "sites": [["In", "2i", 0.0827, 0.3017, 0.4738], ["In", "2i", 0.365, 0.7792, 0.3544], ["Sb", "2i", 0.2111, 0.2386, 0.8139], ["Sb", "2i", 0.4273, 0.8403, 0.7758], ["O", "2i", 0.056, 0.7834, 0.3572], ["O", "2i", 0.1691, 0.953, 0.7379], ["O", "2i", 0.1941, 0.6074, 0.6158], ["O", "2i", 0.3376, 0.2681, 0.6507], ["O", "2i", 0.4842, 0.0837, 0.3865], ["Cl", "2i", 0.2574, 0.3942, 0.2871], ["Cl", "2i", 0.2456, 0.7117, 0.0518]], "relaxed_in": "r²SCAN+rVV10", "starting_structure": "a guess, made by putting other elements into another crystal's structure, and relaxing or resizing it with learned potentials"}, "ground_state": {"method": "r²SCAN+rVV10", "program": "our DFT code", "energy_above_hull_meV_per_atom": 1, "magnetic_order": "none"}, "run_times": {"this_property": ["Our DFT code, r²SCAN+rVV10 single point with density of states (22 atoms, 48 k-points, 504-point k-mesh for the density of states): 60 s on 16 vCPUs (AMD EPYC)."]}}